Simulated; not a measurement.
{"series": "Ordered monolayers: R–OH → RO* + ½ H₂; bare Ru(0001); 5.29 molecules per nm²", "what_changes": "the tail", "about": "These values are gathered from the members' own records, and the series may have further members that aren't given here. A pair of members is compared in the methods that have both. The methods disagree on it if two put it in opposite orders, each by more than any stated margin, and it's otherwise too close to tell if one is within that margin. Signs are counted likewise. A percentage is null where the mean size is within the margin. Agreement between methods doesn't show that they're right.", "quantities": [{"quantity": "the energy of the equation, per molecule, in eV", "methods_and_checks": ["Plane-wave PAW DFT in VASP 6.6.1, at 0 K with no vibrations. rev-vdW-DF2 relaxed the structures, and r²SCAN+rVV10, optB88-vdW and BEEF-vdW are single points on those. These calculations missed our marks against measured monolayers, as their changes of work function are off by 69 to 87%, mostly too negative, and their energies are unchecked. A second, harder search of 55 random layers found a packing over 0.1 eV lower for 3 of them, by up to 0.3 eV (16%). It moved their changes of work function, which depend strongly on the packing, by about 0.14 eV (12%) on average, and by up to 1.6 eV."], "members": [{"member": "R = butyl", "rev-vdW-DF2": -1.0, "r²SCAN+rVV10": -1.08, "optB88-vdW": -1.16, "BEEF-vdW": -0.61}, {"member": "R = octyl", "rev-vdW-DF2": -1.31, "r²SCAN+rVV10": -1.38, "optB88-vdW": -1.6, "BEEF-vdW": -0.81}, {"member": "R = dodecyl", "rev-vdW-DF2": -1.65, "r²SCAN+rVV10": -1.7, "optB88-vdW": -2.06, "BEEF-vdW": -1.28}, {"member": "R = octadecyl", "rev-vdW-DF2": -2.14, "r²SCAN+rVV10": -2.17, "optB88-vdW": -2.75, "BEEF-vdW": -1.78}], "agreement": {"margin": 0.1, "all methods": {"on_each_member's_sign": {"agree": 4, "disagree": 0}, "on_each_pair's_order": {"agree": 6, "disagree": 0}}, "r²SCAN+rVV10 against rev-vdW-DF2": {"on_each_member's_sign": {"agree": 4, "disagree": 0}, "on_each_pair's_order": {"agree": 6, "disagree": 0}, "mean_difference": -0.0575, "mean_absolute_difference_as_percent_of_the_mean_size": 3.8, "mean_absolute_difference_in_changes_between_members_as_percent_of_their_mean_size": 4.5}, "optB88-vdW against rev-vdW-DF2": {"on_each_member's_sign": {"agree": 4, "disagree": 0}, "on_each_pair's_order": {"agree": 6, "disagree": 0}, "mean_difference": -0.367, "mean_absolute_difference_as_percent_of_the_mean_size": 24.1, "mean_absolute_difference_in_changes_between_members_as_percent_of_their_mean_size": 39.1}, "BEEF-vdW against rev-vdW-DF2": {"on_each_member's_sign": {"agree": 4, "disagree": 0}, "on_each_pair's_order": {"agree": 6, "disagree": 0}, "mean_difference": 0.405, "mean_absolute_difference_as_percent_of_the_mean_size": 26.6, "mean_absolute_difference_in_changes_between_members_as_percent_of_their_mean_size": 11.7}}}, {"quantity": "the change of work function, in eV", "methods_and_checks": ["Plane-wave PAW DFT in VASP 6.6.1, at 0 K with no vibrations. rev-vdW-DF2 relaxed the structures, and r²SCAN+rVV10, optB88-vdW and BEEF-vdW are single points on those. These calculations missed our marks against measured monolayers, as their changes of work function are off by 69 to 87%, mostly too negative, and their energies are unchecked. A second, harder search of 55 random layers found a packing over 0.1 eV lower for 3 of them, by up to 0.3 eV (16%). It moved their changes of work function, which depend strongly on the packing, by about 0.14 eV (12%) on average, and by up to 1.6 eV."], "members": [{"member": "R = butyl", "rev-vdW-DF2": -2.23, "r²SCAN+rVV10": -2.16, "optB88-vdW": -2.19, "BEEF-vdW": -2.04}, {"member": "R = octyl", "rev-vdW-DF2": -2.2, "r²SCAN+rVV10": -2.14, "optB88-vdW": -2.16, "BEEF-vdW": -2.02}, {"member": "R = dodecyl", "rev-vdW-DF2": -2.2, "r²SCAN+rVV10": -2.12, "optB88-vdW": -2.16, "BEEF-vdW": -2.0}, {"member": "R = octadecyl", "rev-vdW-DF2": -2.18, "r²SCAN+rVV10": -2.1, "optB88-vdW": -2.11, "BEEF-vdW": -1.98}], "agreement": {"margin": 0.3, "all methods": {"on_each_member's_sign": {"agree": 4, "disagree": 0}, "on_each_pair's_order": {"agree": 0, "disagree": 0, "too_close_to_tell": 6}}, "r²SCAN+rVV10 against rev-vdW-DF2": {"on_each_member's_sign": {"agree": 4, "disagree": 0}, "on_each_pair's_order": {"agree": 0, "disagree": 0, "too_close_to_tell": 6}, "mean_difference": 0.0725, "mean_absolute_difference_as_percent_of_the_mean_size": 3.3, "mean_absolute_difference_in_changes_between_members_as_percent_of_their_mean_size": null}, "optB88-vdW against rev-vdW-DF2": {"on_each_member's_sign": {"agree": 4, "disagree": 0}, "on_each_pair's_order": {"agree": 0, "disagree": 0, "too_close_to_tell": 6}, "mean_difference": 0.0475, "mean_absolute_difference_as_percent_of_the_mean_size": 2.2, "mean_absolute_difference_in_changes_between_members_as_percent_of_their_mean_size": null}, "BEEF-vdW against rev-vdW-DF2": {"on_each_member's_sign": {"agree": 4, "disagree": 0}, "on_each_pair's_order": {"agree": 0, "disagree": 0, "too_close_to_tell": 6}, "mean_difference": 0.193, "mean_absolute_difference_as_percent_of_the_mean_size": 8.7, "mean_absolute_difference_in_changes_between_members_as_percent_of_their_mean_size": null}}}]}